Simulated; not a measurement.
{"formula": "Ba5Sb3F", "space_group": "I4/mcm", "property": "Seebeck coefficient against doping and temperature", "of": {"carriers": "holes"}, "method": {"name": "Boltzmann equation at a constant relaxation time, on r²SCAN's bands with spin–orbit coupling and without rVV10", "program": "The DFT code and BoltzTraP2 26.3.1", "known_error": "In our tests on 18 doped crystals with gaps under 1 eV in r²SCAN, it missed 76 measured coefficients by 24 μV/K in the median, and nine in ten by under 100. Our checks add no k-points between the lines that a note describes, so a value can occasionally be off by several times what they show, above all where many bands cross near an edge, as in a supercell."}, "notes": ["Each mass is that of one parabolic band with as many holes and the same conductivity or Seebeck coefficient. Those are of the holes alone, and count the undoped crystal's own among them.", "The values without an axis are for grains of all orientations side by side.", "While one sign of carrier conducts, the coefficient depends on how the relaxation time changes with energy, and not on its length. The second set of values has scattering in proportion to the density of states, which in doped crystals missed measurements by more, nearly always falling short, and sometimes had the wrong sign.", "The highest power factor is sought among the dopings of 10¹⁷ to 10²¹ per cm³ that give the coefficient the carriers' own sign, and leave the Fermi level within 0.5 eV of the gap.", "Doping only moves the Fermi level in the static crystal's bands, which is crude at 10²¹ per cm³. Phonon drag and polarons are left out, and whether the crystal can be so doped or so heated isn't calculated.", "The remaining notes are on the crystal's structure and ground state.", "Without spin–orbit coupling, a narrow gap in r²SCAN+rVV10 of a compound of Sb, Te, Hg or Tl can be too wide as well as too narrow.", "With spin–orbit coupling a gap in r²SCAN+rVV10 is usually too narrow, so it needn't be nearer the real one than the gap without."], "caution": "Some of these results are doubtful; see the notes after them.", "structure": {"cell": {"a": 9.401, "c": 15.391}, "sites": [["Ba", "4c", 0, 0, 0], ["Ba", "16l", 0.1532, 0.6532, 0.1426], ["Sb", "4a", 0, 0, 0.25], ["Sb", "8h", 0.3488, 0.8488, 0], ["F", "4b", 0, 0.5, 0.25]], "relaxed_in": "r²SCAN+rVV10", "starting_structure": "a guess, made by putting other elements into another crystal's structure, and relaxing or resizing it with learned potentials"}, "values": {"net_doping_per_cm3": [1e+18, 1e+19, 1e+20, 1e+21], "seebeck_coefficient_microvolt_per_K": {"300 K": [411, 222, 85, 24], "600 K": [521, 328, 157, 39], "900 K": [223, 384, 208, 55]}, "seebeck_coefficient_with_scattering_by_density_of_states_microvolt_per_K": {"300 K": [347, 159, 26, -22], "600 K": [442, 248, 77, -29], "900 K": [258, 304, 125, -19]}, "seebeck_coefficient_by_axis_microvolt_per_K": {"a": {"300 K": [411, 222, 86, 25], "600 K": [522, 328, 157, 39], "900 K": [292, 386, 207, 53]}, "c": {"300 K": [412, 222, 77, 17], "600 K": [513, 323, 152, 38], "900 K": [-240, 351, 208, 74]}}, "conductivity_over_relaxation_time_1e18_per_ohm_m_s": {"300 K": [0.061, 0.58, 4.5, 21], "600 K": [0.046, 0.45, 3.8, 18], "900 K": [0.065, 0.33, 2.9, 15]}, "conductivity_over_relaxation_time_by_axis_1e18_per_ohm_m_s": {"a": {"300 K": [0.085, 0.81, 6.2, 29], "600 K": [0.064, 0.62, 5.3, 25], "900 K": [0.084, 0.46, 4.1, 21]}, "c": {"300 K": [0.013, 0.12, 0.91, 4.1], "600 K": [0.0094, 0.091, 0.75, 3.5], "900 K": [0.025, 0.069, 0.58, 3.0]}}, "undoped_seebeck_coefficient_microvolt_per_K": {"600 K": -75, "900 K": -79}, "undoped_seebeck_coefficient_with_scattering_by_density_of_states_microvolt_per_K": {"600 K": -13, "900 K": 39}, "undoped_seebeck_coefficient_by_axis_microvolt_per_K": {"a": {"600 K": 33, "900 K": 17}, "c": {"600 K": -601, "900 K": -483}}, "undoped_conductivity_over_relaxation_time_1e18_per_ohm_m_s": {"600 K": 0.0025, "900 K": 0.057}, "undoped_conductivity_over_relaxation_time_by_axis_1e18_per_ohm_m_s": {"a": {"600 K": 0.0031, "900 K": 0.069}, "c": {"600 K": 0.0013, "900 K": 0.033}}, "undoped_carriers_of_each_sign_per_cm3": {"600 K": 2.6e+16, "900 K": 8e+17}, "fermi_level_below_the_valence_band_top_eV": {"300 K": [-0.06, 0.01, 0.12, 0.34], "600 K": [-0.19, -0.06, 0.08, 0.32], "900 K": [-0.32, -0.17, 0.03, 0.29]}, "conductivity_mass_in_electron_masses": {"300 K": [0.46, 0.48, 0.63, 1.4], "600 K": [0.62, 0.63, 0.75, 1.6], "900 K": [0.85, 0.86, 0.97, 1.9]}, "seebeck_mass_in_electron_masses": {"300 K": [0.53, 0.54, 0.65, 0.81], "600 K": [0.63, 0.63, 0.7, 0.65], "900 K": [0.71, 0.71, 0.74, 0.62]}, "highest_power_factor_over_relaxation_time_1e10_W_per_m_K2_s": {"300 K": 3.4, "600 K": 9.3, "900 K": 13}, "doping_at_that_power_factor_per_cm3": {"300 K": 4e+19, "600 K": 1e+20, "900 K": 2e+20}, "seebeck_coefficient_at_that_power_factor_microvolt_per_K": {"300 K": 129, "600 K": 143, "900 K": 169}, "gap_of_these_bands_eV": 0.75}, "ground_state": {"method": "r²SCAN+rVV10", "program": "dft", "energy_above_hull_meV_per_atom": 0, "magnetic_order": "none"}, "notes_on_the_results": {"notes": ["The undoped crystal's own electrons and holes change the coefficient by 10 μV/K or more up to 10¹⁸ per cm³ at 900 K, and the second set's often at heavier doping and lower temperature too. Those values hang on the gap, and on giving electrons and holes the same relaxation time. r²SCAN usually makes a gap too narrow. HSE06 gives these bands a gap of 0.95 eV.", "The bands have a gap of 0.75 eV, against a gap of 0.91 eV without spin–orbit coupling.", "Within 0.3 eV of their top, the valence bands have maxima at Γ (one valley) and at Γ (one valley, 0.20 eV lower).", "The sums count the calculated bands' states within 1.2 eV of the band edges, with BoltzTraP2's limit on the Fermi function's argument (fd._FD_XMAX) set to 60. For the second set, our script finds the mean squared velocity at each energy in bins of 0.005 meV, on up to eight randomly shifted k-meshes.", "BoltzTraP2 interpolated the bands from 1,472 k-points that symmetry leaves distinct, and misses further points near the edges by about 1 meV. The crystal's lattice planes lie up to 8.0 Å apart, so each k-point near a band edge was put on a line of 16 across the zone, at right angles to those planes. As a check, the sums were repeated with lines of half as many, with other random shifts. That changes the given tables of Seebeck coefficients and conductivities by 2% or less, with a coefficient's size taken as at least 86 μV/K and at most 500.", "The undoped values hang on the gap, and the coefficient above all on the assumption that electrons and holes have the same relaxation time. At 900 K the two sets disagree even in its sign, so the bands alone don't settle it. At 600 K they hold only for a perfect crystal, since a real one's defects can outnumber so few carriers. At 300 K so few carriers cross the gap that they aren't given."]}, "run_times": {"this_property": ["r²SCAN single point, 2 runs (18 atoms): 15 s (16 k-points) and 23 s (75 k-points) on 4 vCPUs (AMD EPYC).", "r²SCAN single point with band energies (18 atoms, 32 k-points, bands at 43 k-points): 17 s on 16 vCPUs (AMD EPYC).", "r²SCAN single point with band energies, 3 runs (18 atoms, 32 k-points): from 22 s (bands at 5 k-points) to 33 s (bands at 13 k-points) on 4 vCPUs (AMD EPYC), summing to 81 s.", "r²SCAN+SOC single point with band energies, 3 runs (18 atoms, 3×3×3 k-mesh): from 42 s (bands at 12 k-points) to 76 s (bands at 56 k-points) on 16 vCPUs, summing to 3.1 min.", "r²SCAN+SOC single point with band energies, 8 runs (18 atoms, 3×3×3 k-mesh): from 4.7 min to 11 min (both of those: bands at 171 k-points) on 16 vCPUs (Intel Xeon), summing to 57 min.", "BoltzTraP2, band interpolation and Boltzmann transport, 2 runs (18 atoms, 18 bands): 12 s (668 irreducible k-points) and 30 s (1,472 irreducible k-points) on 4 vCPUs (AMD EPYC).", "BoltzTraP2, band interpolation and search for valleys (18 atoms, 18 bands, 113 irreducible k-points): 2 s on 4 vCPUs (AMD EPYC).", "Together these used 16 vCPU-hours."]}}